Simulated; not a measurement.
{"what": "One Ar atom of 50 eV hits bare Si₀.₅Ge₀.₅(100), with buckled dimers (p(2×2)), along the normal, as an ion from a plasma would", "aimed_at": "a point 0.1 Å from the middle of the widest gap between the top atoms", "series": "Other records change one of the energy, the projectile, the angle, the aim and the surface.", "method": "Born–Oppenheimer dynamics on r²SCAN forces from plane-wave PAW DFT in VASP, at a cutoff of 400 eV, with the PAW files Si_GW, Ge_d, H_GW and Ar_GW, the Γ point, Gaussian smearing of 0.08 eV and no dipole correction. Our script moved the atoms by velocity Verlet, with a varying time step. The slab was relaxed in r²SCAN, to forces of 0.04 eV/Å, and starts at rest, with no thermal or zero-point motion. The Ar arrives as a neutral atom with 50 eV far from the surface, and stands for an ion that has been neutralised on its way in. The atoms at the slab's back are on weak springs, with friction and a mass of at least 16 daltons, so that they take up the shock as a deep solid would. Atoms over 6.3 Å to the side of the first contact have a weaker friction, which takes up what would have spread sideways, unless the projectile has touched them or they're off their sites. Spin-polarised states are tried as atoms come loose. They're also tried every 70 steps while a bond is broken. If a trial's state is lower, and the atom or group that gains the moment is loose, that gets the difference back as motion, having been pulled back by too high a state. Otherwise the difference is lost. Whatever comes clear of the slab is taken out of the cell, and its energy is corrected for the rest of its way by calculating it and the slab apart. The run ends 60 fs after the last atom had 1 eV or was on its way out, or at a limit of time or steps. It goes on for up to 510 fs after the hardest collision while a halogen, or a projectile heavier than He, is driven in and most of the energy is potential, since it may then rebound. If a bond has changed, an atom other than H is over 2 Å from its place, or the slab has gained or lost an atom, it's then relaxed with its back held, which is a sudden quench.", "surface": "The slab was cut from the bulk crystal, with 7 atomic layers and an H-capped back. The lowest 2 layers and their H are held. The alloy is one random arrangement, with each layer half Ge and every dimer Si–Ge, whereas Ge gathers at a real face. For this impact it was repeated sideways, to 2 times the area. The cell is Ge₅₆Si₅₆H₃₂, over 245 Å², and 9.5 Å thick. Here only 64 atoms count as its back, and the rest are free.", "known_errors": "This is one trajectory, and no yield or mean. The first collision changes smoothly with the aim and the energy, but what leaves and what damage stays can change wholly with a shift of a few tenths of an Å, as a real surface's vibrations would bring. The surface is undamaged, where one under a plasma is soon disordered. The electrons stay in their ground state, so an ion's neutralisation energy and any heating of the electrons are left out. Along the part of its path that lies no more than 1 Å outside the slab, Lindhard and Scharff's formula puts the projectile's loss to them at 3.1 eV (6% of its energy), which is only a rough guide for so slow an atom. The usual cells' sizes and frictions were tested with the learned potential NEP89 and a ZBL repulsion, on 780 impacts of Ar at 25 to 75 eV on 13 surfaces, against cells of about 800 to 1,500 atoms, which for the amorphous ones were wider but no deeper. The projectile's fate was the same in 97%, and the energy that it kept differed by a mean 0.4% of the impact's. Where either cell lost an atom off its top, both lost as many in about 70%. The counts of broken bonds differed by 28% of their mean. This sort of impact hasn't been checked against measurements.", "depths": "Depths count down from the host's top, which is the highest atom of its own elements in the slab at rest, outside any loose molecule, and are negative above that. Bonds are judged by distance.", "first_atoms_near_the_line_of_flight_in_r²SCAN": [{"atom": "Ge", "depth_Å": 2.92, "off_the_line_by_Å": 0.51, "bonded_to": "3 Ge and 1 Si", "its_shortest_bond_Å": 2.44, "Bader_charge_e": -0.06}, {"atom": "Ge", "depth_Å": 4.31, "off_the_line_by_Å": 1.52, "bonded_to": "3 Ge and 1 Si", "its_shortest_bond_Å": 2.41, "Bader_charge_e": -0.08}, {"atom": "Si", "depth_Å": 7.2, "off_the_line_by_Å": 1.94, "bonded_to": "3 Ge and 1 Si", "its_shortest_bond_Å": 2.36, "Bader_charge_e": 0.27}, {"atom": "Ge", "depth_Å": 8.59, "off_the_line_by_Å": 0.45, "bonded_to": "2 Si and 2 H", "its_shortest_bond_Å": 1.51, "Bader_charge_e": 0.36}], "outcome_in_r²SCAN": "The Ar is reflected, and keeps 9.37 eV (18.7% of its energy). Nothing else leaves within 416 fs. Once relaxed, atoms of the slab that have moved by over 1 Å: 1 Si (it began 4.4 Å beneath the host's top). The furthest move is 4.53 Å. Bonds between its remaining atoms that are broken: 3 Si–Si and 1 Ge–Si. New ones: 6 Ge–Si and 3 Si–Si (2.42 to 2.85 Å).", "the_trajectory_in_r²SCAN": {"fs": 416, "steps": 186, "the_projectile's_greatest_depth_Å": 2.03, "its_closest_approaches_Å": {"Ge": 1.4, "Si": 1.82}, "falls_to_a_lower_electronic_state": ["0.20 eV at 98 fs"], "what_came_clear": [{"what": "Ar", "through": "the top", "clear_after_fs": 146, "kinetic_energy_far_away_eV": 9.37, "degrees_from_the_normal": 17, "turned_by_degrees": 163, "cost_of_the_rest_of_its_way_when_taken_out_eV": 0.01}], "greatest_kinetic_energy_of_one_of_the_slab's_atoms_eV": {"Si": {"in_the_trajectory": 8.92, "from_a_head-on_collision_of_two_free_atoms": 48.48}, "Ge": {"in_the_trajectory": 23.66, "from_a_head-on_collision_of_two_free_atoms": 45.79}}, "where_the_energy_is_at_the_end_eV": {"the_motion_of_all_that_left": 9.37, "the_motion_of_all_that_stayed": 4.52, "potential_energy": 16.02, "taken_up_by_friction": 19.92, "lost_in_changes_of_electronic_state": 0.2, "lost_by_the_total's_error": -0.03}, "some_steps": {"columns": ["fs", "the projectile's depth, Å", "its kinetic energy, eV", "its nearest atom, Å", "the slab's kinetic energy, eV", "the potential energy, eV"], "rows": [[0.8, -2.12, 50.03, "Ge 3.89", 0.0, -0.03], [5.0, -1.47, 49.99, "Ge 3.56", 0.0, 0.02], [9.2, -0.82, 49.7, "Ge 3.04", 0.0, 0.31], [13.4, -0.17, 48.62, "Ge 2.60", 0.0, 1.41], [17.7, 0.48, 45.38, "Ge 2.25", 0.04, 4.62], [22.2, 1.12, 38.01, "Ge 1.88", 0.32, 11.69], [28.8, 1.84, 11.88, "Ge 1.40", 9.42, 28.95], [53.6, 1.93, 10.3, "Si 1.87", 25.91, 13.93], [85.5, 0.59, 8.02, "Si 2.66", 21.24, 20.57], [115.4, -1.26, 9.25, "Ge 3.15", 14.8, 22.57], [144.4, -3.12, 9.38, "Ge 4.22", 9.35, 24.91], [184.8, null, null, null, 7.83, 21.73], [394.8, null, null, null, 6.14, 14.87]]}}, "the_hardest_collision": {"about": "The step with the greatest force on the projectile, before anything had left. Its potential energy counts from the slab at rest and the projectile far away, and is a single point in each method on r²SCAN's structures. ", "fs": 28.8, "depth_Å": 1.84, "nearest_atom": "Ge", "distance_Å": 1.4, "r²SCAN_force_eV_per_Å": 84.8, "the_projectile's_kinetic_energy_eV": 11.88, "potential_energy_eV": {"r²SCAN": 28.94, "r²SCAN+rVV10": 28.72, "PBEsol": 27.5, "RPBE": 29.38}, "the_methods'_spread": "1.88 eV, which is 4% of the impact's energy", "potential_energy_in_tests_eV": {"r²SCAN with a cutoff of 600 eV": 28.9}}, "afterwards": {"about": "The slab was relaxed in r²SCAN to forces of 0.03 eV/Å, which can leave a few tenths of an eV of strain. The lasting energy is that of this slab, and of each atom or group that was taken out, relaxed and at rest, over the untouched slab's and the free projectile's. The other methods' are single points on r²SCAN's structures. One k-point couples the damage to its periodic images, so each method's value includes +0.87 eV, by which a shifted 2×2 mesh changes r²SCAN's on the same structures.", "lasting_energy_eV (negative is downhill)": {"r²SCAN": 7.83, "r²SCAN+rVV10": 7.79, "PBEsol": 6.6, "RPBE": 6.89}, "methods_on_its_sign": "they agree", "starting_places_with_no_like_atom_within_1_Å": "1 Si", "the_furthest_moves_of_over_1_Å": ["Si from -1.78 -1.66 -4.41 to -4.46 -4.35 -6.88"]}, "starting_structure": {"about": "36 atoms at and beneath the first contact, relaxed in r²SCAN. All places are in Cartesian Å, with x and y from the aim, and z from the host's top. The line of flight crosses x = y = 0 at z = -0.92.", "cell": [[11.067, 11.067, 0.0], [-11.067, 11.067, 0.0], [0.0, 0.0, 23.5]], "r²SCAN_gap_on_these_k-points_eV": 0.59, "atoms": ["Ge 4.82 -2.41 0.00", "Ge -0.05 -3.67 -0.01", "Ge -0.68 3.15 -0.06", "Si -3.78 0.58 -0.92", "Si 1.77 -5.03 -0.94", "Si 3.02 -1.01 -0.95", "Si -2.51 4.51 -0.97", "Ge 0.87 -1.83 -1.45", "Ge 3.93 -4.26 -1.46", "Ge -1.62 1.30 -1.48", "Si -4.59 3.68 -1.54", "Ge -4.54 -1.53 -1.72", "Si 3.86 1.03 -1.74", "Si -1.68 -4.52 -1.75", "Si 0.97 4.01 -1.75", "Ge -0.41 -0.31 -2.92", "Si 2.41 2.51 -2.92", "Si -3.09 -3.03 -2.97", "Ge 2.41 -3.03 -3.10", "Ge -3.14 2.50 -3.13", "Si 5.15 -0.26 -3.23", "Si -0.37 5.26 -3.23", "Si -0.37 -5.81 -3.23", "Ge 1.04 1.11 -4.31", "Ge 3.77 3.89 -4.38", "Si -1.78 -1.66 -4.41", "Si 3.81 -1.67 -4.48", "Si -1.73 3.87 -4.49", "Ge 0.97 -4.38 -4.57", "Ge -4.54 1.11 -4.58", "Ge -0.37 2.46 -5.80", "Ge 2.41 -0.28 -5.82", "Si -3.08 -0.27 -5.85", "Si -0.41 -2.96 -5.88", "Si 1.02 -1.64 -7.20", "Si -1.74 1.12 -7.20"]}, "run_times": ["r²SCAN relaxation in VASP (144 atoms): 4,425 s on 32 vCPUs (AMD EPYC).", "single points of a free atom or molecule in VASP, in several spin states (r²SCAN), 2 runs (1 atoms): 32 to 34 s each on 16 vCPUs (AMD EPYC, Intel Xeon).", "a leg of a r²SCAN trajectory in VASP, 9 runs (145 atoms): 3,319 to 7,815 s each on 32 vCPUs (AMD EPYC, Intel Xeon).", "r²SCAN relaxation in VASP, after an impact (144 atoms): 4,921 s on 32 vCPUs (Intel Xeon).", "single points in VASP (r²SCAN, r²SCAN+rVV10, PBEsol, RPBE), 3 runs (144 to 145 atoms): 407 to 1,728 s each on 32 vCPUs (AMD EPYC, Intel Xeon).", "single points of a free atom or molecule in VASP, in several spin states (r²SCAN, r²SCAN+rVV10, PBEsol, RPBE) (1 atoms): 54 s on 16 vCPUs (AMD EPYC).", "single point in VASP (r²SCAN), 4 runs (144 to 145 atoms): 413 to 3,185 s each on 32 vCPUs (AMD EPYC).", "r²SCAN single point in VASP, with Bader's charges by critic2 (144 atoms): 305 s on 32 vCPUs (AMD EPYC)."]}